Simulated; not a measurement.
{"formula": "Zr2Mn", "space_group": "C2/m", "property": "altermagnetism and spin splitting", "method": {"name": "r²SCAN", "program": "dft", "known_error": "Its classing of a given order agreed with a second analysis for all 137 antiferromagnets in our tests, so it is as sure as the calculated order and structure."}, "notes": ["These values belong to the calculated collinear order, which may well not be the real one, and another order would have others.", "The remaining notes are on the crystal's structure and ground state.", "r²SCAN can give a metal moments that are too large, or that the real one lacks, and can choose the wrong order.", "r²SCAN's large moments on Mn made several metals' volumes over 5% too large in our tests."], "caution": "The crystal's structure or ground state is in some doubt; see the notes after the results.", "values": {"is_altermagnet": false, "largest_spin_moment_within_a_sphere_μB": 3.63}, "structure": {"cell": {"a": 11.124, "b": 3.19, "c": 8.223, "beta": 121.85}, "sites": [["Zr", "4i", 0.0943, 0, 0.3559], ["Zr", "4i", 0.3527, 0, 0.9521], ["Mn", "4i", 0.3682, 0, 0.3342]], "relaxed_in": "r²SCAN", "starting_structure": "a guess, made by putting other elements into a known structure and scaling its cell"}, "ground_state": {"method": "r²SCAN", "program": "dft", "energy_above_hull_meV_per_atom": 77, "magnetic_order": "antiferromagnetic"}, "notes_on_the_results": {"notes": ["In the calculated order, spins are parallel out to 4.22 Å, and opposed in all of the Mn–Mn pairs at 4.94 Å and in all at 5.79 Å. The real crystal's pattern can be another.", "It isn't an altermagnet, since a translation takes one spin's atoms to the other's, which makes the two spins' bands the same at every k-point. None of the orders that were searched is one.", "The remaining notes are on the crystal's structure and ground state.", "Another structure of this formula, one built by analogy in space group Fd-3m, lies 24 meV per atom below the crystal."]}}